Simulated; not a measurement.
{"film": "amorphous In–Al–Zn oxide (In:Al:Zn = 3:1:2)", "defect": "an oxygen vacancy", "series": "Oxygen vacancies in amorphous In–Al–Zn oxide (In:Al:Zn = 3:1:2), from site to site", "method": "Plane-wave PAW DFT in our DFT code, at the one k-point (¼, ¼, ¼) and at the film's own fixed lattice. r²SCAN found the structures, with the middle of a smooth cutoff at 330 eV in the searches and then at 540 eV. HSE06, DD-PBE0 and HISS are single points at those structures, at 510 eV. DD-PBE0 has 1/ε∞ = 0.274 of exact exchange, by the film's calculated ε∞, and HISS is a double range-separated hybrid. An even number of electrons was relaxed without spin, and then tested for a lower magnetic state in r²SCAN, but in the hybrids only at saddles with a narrow gap. \"HSE06, relaxed\" is no single point, but has each structure converged again in HSE06. At each charge DFT relaxed starting structures about the site, and for a full shell that stayed there a learned potential proposed more. The lowest form at the site was taken, which needn't be the lowest in the cell. Where hops were searched, it then settled, step by step, into any lower minimum that it reaches with its electrons kept, either over less than 0.2 eV or, if that minimum is no hop away, by a way no higher than its lowest hop. Values are for the settled form unless they say otherwise. A vacancy lies at that O site of the perfect film which is left over when all O are matched to those by the least movement, so it can move while trapped electrons stay on some of the same metals. An ionised one often settles at another site, and its main level then includes that move. Annealing, which wasn't done, would let an ionised one find lower sites and the glass close up further about it, and so raise its levels. Where no other start held two electrons, some moved metals or an O by 1 to 3 Å to make room for them, and how fast such a form arises is unknown. A hop moves an O or H by over 1.5 Å to another site, or changes what an H is bonded to. It keeps any trapped electrons at every minimum and saddle on its way, and in r²SCAN has a barrier back of at least 0.15 eV. Its barrier is r²SCAN's highest saddle over the start, with no zero-point energy or correction for images. Where it has several, those within 0.1 eV of that one were tested too, and some lower ones, as where its prefactor is large. Its rate adds the waiting time over any of them that lengthens the wait by a quarter or more in some method. An untested one may still be the slowest. A rate is along that one way, and counts no time in any minimum but the start. A hop's end may fall further. A single hop may be undone, so these aren't the activation energies of diffusion. Climbing-image nudged elastic bands (NEBs) ran towards the likeliest neighbouring minima. A saddle was sought at each hump, and any that converged was relaxed down both sides, until saddles, or NEBs with no hump, joined the two ends, or a few rounds had run. The lowest hops found are given, with each sort of end in turn. Rates are from harmonic transition-state theory with quantum modes and no thermal expansion, times Skodje and Truhlar's tunnelling factor for a parabolic barrier. A prefactor is one saddle's rate divided by exp(−barrier/kT), so it includes the zero-point energy, which the barrier leaves out. Every method's rate has r²SCAN's prefactor, in which any other mode within 15 cm⁻¹ of zero counts as 15. The modes are the whole cell's, at the lower cutoff. Structures and charges are r²SCAN's. A metal counts as bonded to O and to H within 2.65 and 2.45 Å for In, 2.35 and 2.2 Å for Al and 2.5 and 2.25 Å for Zn. A bond to O is broken or made if it passes that by 0.15 Å on both sides. Coordinates are in Å from the O, the vacant site, the H or the middle of two H.", "film's_making": "The film is modelled by 6 cubic and periodic cells of 154 atoms, with no surface and no hydrogen of their own. They're fully oxidised (In at +3, Al at +3, Zn at +2), so no cation dopes them, and they have no carriers. A learned potential cooled each from a melt, at 30 K/ps from 1,900 to 700 K, at no pressure. Its cations began mixed at random, and cells so small can't show whether they would separate. r²SCAN relaxed the cells to zero pressure, though a cube keeps a shear stress, mostly of 1 to 2 GPa, and aged them: it put a vacancy (neutral, and +2) or a proton at each O, or a hydride beside each metal atom, relaxed, undid that and relaxed again, and kept forms that were over 0.04 eV lower with no O–O or metal–metal bond. A wider search can still find lower ones. A sputtered or ALD film isn't made so, and its structure may differ.", "known_errors": "A random sample of defects was repeated, across some tens of amorphous oxides of In or Sn with various other cations. At the same structures, 55 r²SCAN barriers differed in VASP by 0.04 eV (root mean square; 5% of their mean). Against the RPA at the same structures, 227 barriers differed by 14% of their mean in r²SCAN, 8% in HSE06, 7% in DD-PBE0 and 18% in HISS (root mean squares). On average r²SCAN's were 7% lower, and HISS's 7% higher. The following tests are of the same methods in amorphous In–Ga–Zn oxides, and not in this film. At 34 sites r²SCAN's search was repeated with twice the effort and another seed. Of their 50 lowest barriers, 37 stayed within 0.05 eV. The rest moved by a median of 24%, and three several-fold, mostly as the defect began in another form. At the full cutoff and with opposite finite differences, 12 hops' r²SCAN prefactors moved by 0.08 of a decade (root mean square; 20%), but the harmonic approximation itself wasn't tested. Converged again in cells eight times as large, in r²SCAN at the lower cutoff, 61 barriers moved by 0.10 eV (root mean square; 12% of their mean), and most where the defect rearranges the film widely. Nine more had saddles whose filled level lay over r²SCAN's conduction edge or within 0.3 eV of it, and at least four of those ionised. Even with their electrons kept at the defect, the nine fell by 25% on average (17% in HSE06 at those structures), and two by over 75%. ", "lab_check": "Nothing that this method gives for defects in this film has been checked against measurements. Against six measured amorphous oxides with Sn or Mg, HSE06's gaps were on average 31% too narrow, and HISS's and DD-PBE0's 12 and 15% off (root mean squares). What follows is of the same method in oxides of In, Ga and Zn alone. We found no measured barrier or rate that is known to be this defect's, so these values are unchecked. Models of films' anneals and transistors' drift that were built on like calculations have missed their tests against measurements.", "cell": {"atoms": "In33 Al11 Zn22 O88", "side_Å": 12.46, "film's_density_g/cm³": 5.88}, "site": "cell 4, site 131 (InZn3), an O that was chosen at random, apart from its cell's others", "charges": [{"charge": "+2", "start": {"vacant_O_site_in_the_perfect_film": {"its_metals_(and_how_many_O_each_has)": "Zn at 1.94 Å (4 O), In at 2.06 Å (5 O), Zn at 2.06 Å (5 O), Zn at 2.16 Å (4 O)", "Bader_charge_e": -1.29, "electron's_potential_energy_over_the_mean_at_O_eV": 0.34}}, "search": "12 relaxations at neighbouring places, 19 NEBs and 18 saddles", "hops": [{"hop": "the vacancy moves", "saddles_on_the_way": 2, "at_the_highest": "a rearrangement on the way", "film's_change": {"furthest_move": "O by 2.00 Å", "move_over_0.5_Å": "5 O, 1 In and 1 Zn", "bonds_broken": "3 In–O and 3 Zn–O", "bonds_made": "2 In–O and 3 Zn–O"}, "saddle": {"its_unstable_mode_moves_most": "Zn", "moving_O's_metals": "Zn at 2.04 Å (4 O), In at 2.23 Å (6 O), In at 2.28 Å (5 O), In at 2.55 Å (6 O)", "atoms_within_3.5_Å_of_the_moving_O_xyz": "O 0.00 0.00 0.00; Zn 1.25 0.94 -1.31; In -1.30 -1.36 -1.20; In 1.16 -1.74 0.92; In -0.64 0.17 2.46; O 1.54 0.18 2.25; In -1.57 2.17 -0.79; O 0.20 -2.85 -0.59; O -2.21 0.46 -2.01; Zn 1.95 1.92 1.35; O -0.02 1.99 -2.33; O -0.32 -2.01 2.37; O 2.14 2.45 -0.45; O 0.19 -1.29 -3.09", "imaginary_wavenumber_cm⁻¹": 69}, "end": {"metals_about_the_emptied_site": "In2Zn2"}, "end_over_the_start_eV": {"r²SCAN": 0.05, "HSE06": 0.05, "DD-PBE0": 0.05, "HISS": 0.09, "HSE06, relaxed": 0.06}, "barrier_eV": {"r²SCAN": 0.23, "HSE06": 0.29, "DD-PBE0": 0.3, "HISS": 0.39, "HSE06, relaxed": 0.29}, "barrier's_range_across_methods": {"eV": 0.16, "percent_of_their_mean": 53}, "zero-point_change_eV": -0.03, "other_saddles_that_slow_it": [{"over_r²SCAN's_highest_eV": {"r²SCAN": -0.07, "HSE06": -0.13, "DD-PBE0": -0.15, "HISS": -0.22}, "imaginary_wavenumber_cm⁻¹": 76, "zero-point_change_eV": -0.01, "prefactor_THz": {"100 °C": 7.3, "250 °C": 7.7, "400 °C": 7.8}}], "rates": {"100 °C": {"prefactor_THz": 7.3, "log10_of_the_rate_per_second": {"r²SCAN": 9.7, "HSE06": 9.0, "DD-PBE0": 8.8, "HISS": 7.6, "HSE06, relaxed": 9.0}, "range_in_decades": 2.1}, "250 °C": {"prefactor_THz": 6.6, "log10_of_the_rate_per_second": {"r²SCAN": 10.5, "HSE06": 10.0, "DD-PBE0": 9.9, "HISS": 9.0, "HSE06, relaxed": 10.0}, "range_in_decades": 1.5}, "400 °C": {"prefactor_THz": 6.4, "log10_of_the_rate_per_second": {"r²SCAN": 11.0, "HSE06": 10.6, "DD-PBE0": 10.5, "HISS": 9.9, "HSE06, relaxed": 10.6}, "range_in_decades": 1.1}}, "notes": ["Its rates count the other saddle given too, while the barrier and the prefactor beside them are those of r²SCAN's highest alone. A height over it is from single points at both saddles, as the search left them, with spin tested only at a narrow gap. Relaxed HSE06 takes HSE06's."]}, {"hop": "the vacancy moves", "saddles_on_the_way": 2, "film's_change": {"furthest_move": "O by 2.37 Å", "move_over_0.5_Å": "8 O, 1 In, 4 Zn and 2 Al", "bonds_broken": "4 In–O and 3 Zn–O", "bonds_made": "5 In–O, 1 Al–O and 3 Zn–O"}, "saddle": {"its_unstable_mode_moves_most": "O", "moving_O's_metals": "Zn at 1.80 Å (3 O), Zn at 1.92 Å (5 O), Zn at 2.07 Å (5 O)", "atoms_within_3.5_Å_of_the_moving_O_xyz": "O 0.00 0.00 0.00; Zn -0.60 1.69 0.10; Zn 1.82 -0.62 0.14; Zn -0.80 -1.79 -0.68; O 0.97 -2.33 -0.58; Zn 0.05 0.33 -2.59; O -2.21 -0.76 -1.56; In -1.14 -1.06 2.42; O -2.02 -2.18 0.88; O 2.70 1.28 0.89; O -2.08 2.42 -0.77; O 0.10 3.11 1.13; O -2.73 0.68 1.80; O 3.19 -0.64 -1.27", "imaginary_wavenumber_cm⁻¹": 216}, "end": {"metals_about_the_emptied_site": "InZn3"}, "end_over_the_start_eV": {"r²SCAN": -0.2, "HSE06": -0.07, "DD-PBE0": -0.04, "HISS": 0.09}, "barrier_eV": {"r²SCAN": 0.62, "HSE06": 0.82, "DD-PBE0": 0.86, "HISS": 1.06, "HSE06, relaxed": 0.83}, "barrier's_range_across_methods": {"eV": 0.44, "percent_of_their_mean": 53}, "zero-point_change_eV": -0.09, "rates": {"100 °C": {"prefactor_THz": 330.0, "log10_of_the_rate_per_second": {"r²SCAN": 6.2, "HSE06": 3.5, "DD-PBE0": 2.9, "HISS": 0.2, "HSE06, relaxed": 3.3}, "range_in_decades": 6.0}, "250 °C": {"prefactor_THz": 230.0, "log10_of_the_rate_per_second": {"r²SCAN": 8.4, "HSE06": 6.5, "DD-PBE0": 6.1, "HISS": 4.1, "HSE06, relaxed": 6.4}, "range_in_decades": 4.3}, "400 °C": {"prefactor_THz": 200.0, "log10_of_the_rate_per_second": {"r²SCAN": 9.7, "HSE06": 8.2, "DD-PBE0": 7.8, "HISS": 6.4, "HSE06, relaxed": 8.1}, "range_in_decades": 3.3}}, "notes": ["At the end, relaxing in HSE06 led to another structure, with a move of 0.7 Å, so that has no value."]}, {"hop": "the vacancy moves", "saddles_on_the_way": 1, "film's_change": {"furthest_move": "O by 2.69 Å", "move_over_0.5_Å": "13 O, 4 In, 1 Zn and 1 Al", "bonds_broken": "6 In–O and 4 Zn–O", "bonds_made": "5 In–O, 1 Al–O and 3 Zn–O"}, "saddle": {"its_unstable_mode_moves_most": "O", "moving_O's_metals": "Zn at 1.92 Å (4 O), In at 2.09 Å (6 O), Zn at 2.30 Å (4 O)", "atoms_within_3.5_Å_of_the_moving_O_xyz": "O 0.00 0.00 0.00; Zn 0.28 -1.21 -1.47; In 1.42 -0.46 1.47; Zn -1.78 0.83 -1.19; Zn -1.56 1.52 1.63; O -1.45 2.33 -0.11; O -0.80 0.15 -2.63; O 0.21 1.22 2.61; O 1.28 -2.52 0.79; In 0.63 2.88 -0.13; O -2.16 -0.22 2.48; O 3.36 -0.79 0.46; O -0.50 -2.99 -1.75", "imaginary_wavenumber_cm⁻¹": 96}, "end": {"metals_about_the_emptied_site": "In3Zn"}, "end_over_the_start_eV": {"r²SCAN": 0.17, "HSE06": 0.3, "DD-PBE0": 0.34, "HISS": 0.48, "HSE06, relaxed": 0.28}, "barrier_eV": {"r²SCAN": 0.8, "HSE06": 0.92, "DD-PBE0": 0.95, "HISS": 1.11, "HSE06, relaxed": 0.93}, "barrier's_range_across_methods": {"eV": 0.31, "percent_of_their_mean": 33}, "zero-point_change_eV": -0.05, "rates": {"100 °C": {"prefactor_THz": 55.0, "log10_of_the_rate_per_second": {"r²SCAN": 3.0, "HSE06": 1.3, "DD-PBE0": 0.8, "HISS": -1.2, "HSE06, relaxed": 1.2}, "range_in_decades": 4.2}, "250 °C": {"prefactor_THz": 45.0, "log10_of_the_rate_per_second": {"r²SCAN": 6.0, "HSE06": 4.8, "DD-PBE0": 4.5, "HISS": 3.0, "HSE06, relaxed": 4.7}, "range_in_decades": 3.0}, "400 °C": {"prefactor_THz": 41.0, "log10_of_the_rate_per_second": {"r²SCAN": 7.6, "HSE06": 6.7, "DD-PBE0": 6.5, "HISS": 5.3, "HSE06, relaxed": 6.7}, "range_in_decades": 2.3}}}]}, {"charge": "0", "start": {"vacant_O_site_in_the_perfect_film": {"its_metals_(and_how_many_O_each_has)": "Zn at 1.94 Å (4 O), In at 2.06 Å (5 O), Zn at 2.06 Å (5 O), Zn at 2.16 Å (4 O)", "Bader_charge_e": -1.29, "electron's_potential_energy_over_the_mean_at_O_eV": 0.34}, "trapped_electrons": {"of_the_highest_filled_level": "In with 4 O has 24% (and gains 0.71 e), Zn with 4 O has 8% (and gains 0.16 e)", "closest_of_those_metals": "In–Zn at 3.20 Å, against 3.59 in the perfect film"}}, "search": "13 relaxations at neighbouring places, 12 NEBs and 15 saddles", "ionising": "It can give electrons to the conduction band. In r²SCAN the lowest such way found has its top 0.14 eV over the start. That is only an upper bound, and has no rate, since the band lies well over its true edge at this k-point. That way is lower than any hop that was found at this charge, so in r²SCAN it would probably ionise first.", "hops": [{"hop": "the vacancy moves", "saddles_on_the_way": 1, "film's_change": {"furthest_move": "O by 2.80 Å", "move_over_0.5_Å": "5 O and 1 Zn", "bonds_broken": "5 In–O and 1 Zn–O", "bonds_made": "2 In–O, 1 Al–O and 3 Zn–O"}, "saddle": {"its_unstable_mode_moves_most": "O", "moving_O's_metals": "Zn at 1.89 Å (4 O), In at 2.02 Å (5 O), Zn at 2.04 Å (4 O)", "atoms_within_3.5_Å_of_the_moving_O_xyz": "O 0.00 0.00 0.00; Zn 0.25 1.66 -0.86; In -0.08 -1.09 1.70; Zn 0.02 -1.63 -1.23; O -1.29 -2.34 0.05; Zn 2.59 -0.04 -1.26; In -2.71 -0.82 -0.53; O -1.01 -0.76 -2.65; O 1.44 1.22 -2.30; O 1.86 -1.86 -1.41; O 0.16 0.83 2.86; Zn 0.59 2.55 1.93; O -1.27 2.50 -1.67; O 0.90 3.16 0.16", "imaginary_wavenumber_cm⁻¹": 125}, "end": {"trapped_electrons": {"of_the_highest_filled_level": "In with 4 O has 15% (and gains 0.51 e), In with 5 O has 10% (and gains 0.31 e), In with 5 O has 8% (and gains 0.25 e)", "closest_of_those_metals": "In–In at 3.36 Å, against 3.34 in the perfect film"}, "metals_about_the_emptied_site": "In3"}, "end_over_the_start_eV": {"r²SCAN": 0.82, "HSE06": 0.8, "DD-PBE0": 0.8, "HISS": 0.8, "HSE06, relaxed": 0.81}, "barrier_eV": {"r²SCAN": 1.08, "HSE06": 1.0, "DD-PBE0": 0.99, "HISS": 0.91, "HSE06, relaxed": 0.97}, "barrier's_range_across_methods": {"eV": 0.17, "percent_of_their_mean": 18}, "zero-point_change_eV": 0.04, "rates": {"100 °C": {"prefactor_THz": 15.0, "log10_of_the_rate_per_second": {"HSE06": -0.3, "DD-PBE0": -0.1, "HISS": 0.9, "HSE06, relaxed": 0.1}, "range_in_decades": 1.3}, "250 °C": {"prefactor_THz": 20.0, "log10_of_the_rate_per_second": {"HSE06": 3.7, "DD-PBE0": 3.8, "HISS": 4.6, "HSE06, relaxed": 4.0}, "range_in_decades": 0.9}, "400 °C": {"prefactor_THz": 22.0, "log10_of_the_rate_per_second": {"HSE06": 5.9, "DD-PBE0": 6.0, "HISS": 6.6, "HSE06, relaxed": 6.1}, "range_in_decades": 0.7}}, "notes": ["At the saddle, in r²SCAN, the highest filled level lies over the conduction edge or within 0.3 eV of it, so in a larger cell the band may take its electrons."]}], "notes": ["The search went on past any minimum in which its electrons stayed on the same two metals, or in the same lone pair of a Sn, Sb or Ge, and counted that as its own site.", "At the start, in r²SCAN, the highest filled level lies over the conduction edge or within 0.3 eV of it, so in a larger cell the band may take its electrons."]}], "note_on_the_runs": "A run of rough relaxations has up to four, with the time of all and the steps of the longest.", "run_times": ["rough r²SCAN relaxations of a search, in our DFT code, 7 runs (153 atoms): 54 to 1,304 s each on 4 vCPUs (AMD EPYC, AMD EPYC 9755, Intel Xeon).", "rough r²SCAN bands, with their saddles and descents, in our DFT code, 31 runs (153 atoms): 196 to 5,045 s each on 4 vCPUs (AMD EPYC, AMD EPYC 9755, Intel Xeon).", "r²SCAN saddle search and single point, in our DFT code, 5 runs (153 atoms): 178 to 504 s each on 8 vCPUs (AMD EPYC, AMD EPYC 9755, Intel Xeon).", "single points in HSE06, DD-PBE0, HISS, with the search for lower states, in our DFT code, 7 runs (153 atoms): 688 to 1,144 s each on 16 vCPUs (AMD EPYC, AMD EPYC 9755, Intel Xeon).", "HSE06 saddle search and single point, in our DFT code, 3 runs (153 atoms): 1,051 to 1,421 s each on 16 vCPUs (Intel Xeon).", "r²SCAN relaxation and single point, in our DFT code, 4 runs (153 atoms): 184 to 273 s each on 8 vCPUs (AMD EPYC, AMD EPYC 9755).", "HSE06 relaxation and single point, in our DFT code, 4 runs (153 atoms): 599 to 862 s each on 16 vCPUs (AMD EPYC 9755, Intel Xeon).", "the whole cell's rough r²SCAN force constants, by finite differences, in our DFT code, 6 runs (153 atoms): 2,897 to 8,137 s each on 16 vCPUs (AMD EPYC, Intel Xeon).", "single points in HSE06, DD-PBE0, HISS, with the search for lower states, in our DFT code (153 atoms): 102 s on one H100.", "HSE06 saddle search and single point, in our DFT code (153 atoms): 34 s on one H100.", "the whole cell's rough r²SCAN force constants, by finite differences, in our DFT code, 2 runs (153 atoms): 144 to 149 s each on one H100.", "single points in r²SCAN, HSE06, DD-PBE0, HISS, with the search for lower states, in our DFT code, 4 runs (153 atoms): 36 to 58 s each on one H100."]}